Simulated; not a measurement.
{"formula": "Fr2KAuF6", "space_group": "Fm-3m", "property": "effective masses", "method": {"name": "r²SCAN without spin–orbit coupling or phonons, as the bare bands' conductivity masses, averaged over each edge's carriers at 300 K", "program": "The DFT code and BoltzTraP2 26.3.1"}, "notes": ["The distance to the next band is the least at one k-point, among the states within 0.1 eV of the edge.", "The masses are averaged over magnetic domains.", "Spin–orbit coupling on its heavy atoms can change the masses markedly.", "The moments are held in their order, which a real crystal may have lost at 300 K. Another order, even of nearly the same energy, can halve or double a heavy mass.", "Values are capped at 50 mₑ. A heavier mass is only rough, and the interpolation's noise can make it far too light.", "The remaining notes are on the crystal's structure and ground state.", "Nearly all the compounds of Fr from which the hull is built are copies of like elements' compounds, so a missing competing phase is likelier than usual.", "r²SCAN can choose the wrong magnetic order, or give one to a crystal that really has none."], "caution": "Some of these results are doubtful; see the notes after them.", "values": {"electron_mass_mₑ": "over 50", "electron_density_of_states_mass_mₑ": 24, "effective_density_of_conduction_states_at_300_K_per_cm3": 2.9e+21, "distance_to_the_next_conduction_band_of_its_spin_eV": 0.0, "hole_mass_mₑ": "over 50", "hole_density_of_states_mass_mₑ": 35, "effective_density_of_valence_states_at_300_K_per_cm3": 5.2e+21, "distance_to_the_next_valence_band_of_its_spin_eV": 0.0}, "structure": {"cell": {"a": 9.354}, "sites": [["Fr", "8c", 0.25, 0.25, 0.25], ["K", "4a", 0, 0, 0], ["Au", "4b", 0.5, 0.5, 0.5], ["F", "24e", 0.273, 0, 0]], "relaxed_in": "r²SCAN", "starting_structure": "a guess, made by putting other elements into another crystal's structure, with its cell estimated from like compounds, by learned potentials and a fit to DFT's volumes"}, "ground_state": {"method": "r²SCAN", "program": "dft", "energy_above_hull_meV_per_atom": 17, "magnetic_order": "antiferromagnetic"}, "notes_on_the_results": {"notes": ["Electrons: 64 mₑ in all directions. Their density-of-states mass, with all bands and valleys, is 23.9 mₑ. At the edge's own wavevector, the next band of its spin lies 0.06 eV higher. Among the states within 0.1 eV of the edge, that vertical distance falls to zero.", "Holes: 110 mₑ in all directions. Their density-of-states mass, with all bands and valleys, is 35.2 mₑ. At the edge's own wavevector, the next band of its spin lies 0.05 eV lower. Among the states within 0.1 eV of the edge, that vertical distance falls to zero.", "The gap of these bands, 1.64 eV, is well under HSE06's, 3.08, so their edges may be other states than the real ones, or have other shapes.", "The magnetic cell is twice as large as the crystal's primitive cell. That folds the bands, so the next band can be the same one, brought from another wavevector.", "A check of the slopes at some points suggests that the interpolation makes the electrons about 11% too heavy.", "A check of the slopes at some points suggests that the interpolation makes the holes about 8% too heavy.", "The remaining notes are on the crystal's structure and ground state.", "Without a U, the gap in r²SCAN of a compound with moments on an open d shell can be several times too narrow."], "on_the_method": {"known_error": "We have no test on magnets or on bands as narrow as its electrons' and holes', whose masses depend strongly on the functional, and whose real carriers often hop as small polarons."}}, "run_times": {"this_property": ["r²SCAN single point with band energies, 4 runs (20 atoms, 108 k-points, spin-polarised): from 59 s (bands at 28 k-points) to 4.2 min (bands at 320 k-points) on 16 vCPUs (Intel Xeon), summing to 9.8 min.", "BoltzTraP2, band interpolation and Boltzmann transport (20 atoms, 8 bands, 28 irreducible k-points): 4 s on 4 vCPUs (AMD EPYC).", "Together these used 2.6 vCPU-hours."]}}